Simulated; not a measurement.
{"material": "amorphous La₆₄Si₃₆ oxynitride with 13% N", "family": "silicate, aluminate and oxynitride glasses", "design": {"Al": 0, "Mg": 0, "Sr": 0, "La": 64, "Y": 0, "Sc": 0, "Ta": 0, "Ti": 0, "nitrogen": 13}, "nominal_atomic_percent": {"La": 24.83, "Si": 13.97, "O": 53.25, "N": 7.96}, "method": "One small cell of this glass, which a learned potential quenched from the melt. r²SCAN in the DFT code relaxed the atoms without spin, in a cell whose volume the potential had set, and HSE06 was run on the result. A gap lies between a cell's highest filled and lowest empty levels at Γ, so tail and defect states count. The formation energy is from the elements' crystals and O₂ and N₂ molecules, with no correction. The quench is many orders of magnitude faster than any real melt's, and the glass has no hydrogen or pores, so a deposited film may be denser or lighter. This composition may crystallise, unmix or lose nitrogen when it is really melted.", "check_against_measurements": "None of these values has been checked against measurements.", "atoms_in_the_cell": {"La": 20, "N": 6, "O": 43, "Si": 11}, "shows_crystalline_order": false, "formation_energy_ev_per_atom": -3.22, "r2scan_gap_ev": 3.754, "hse06_gap_ev": 4.772, "relaxation": {"converged": true, "steps": 8, "energy_change_ev": -0.123, "largest_force_left_ev_per_angstrom": 0.06}, "structure_from_the_learned_potential": {"cubic_cell_side_angstrom": 10.694, "positions_angstrom": {"La": [[10.347, 9.778, 10.67], [8.379, 2.453, 10.27], [4.262, 2.214, 6.146], [6.818, 8.428, 9.145], [9.992, 8.71, 7.205], [1.846, 5.341, 6.92], [1.131, 8.018, 3.307], [0.839, 1.892, 8.272], [2.58, 0.741, 2.309], [8.083, 1.143, 6.683], [7.045, 6.38, 2.203], [3.135, 9.186, 6.81], [3.998, 5.676, 4.222], [6.281, 9.189, 5.021], [10.183, 6.099, 10.136], [9.28, 0.702, 3.143], [4.178, 3.819, 9.753], [5.594, 2.72, 2.424], [0.294, 3.9, 3.744], [2.875, 7.953, 10.276]], "N": [[5.732, 5.921, 8.921], [6.573, 4.564, 3.601], [8.55, 5.186, 5.701], [1.736, 3.376, 1.67], [8.281, 4.436, 8.586], [5.595, 10.156, 2.284]], "O": [[0.023, 3.573, 10.079], [2.179, 4.242, 5.007], [9.148, 8.195, 9.314], [5.397, 7.792, 6.975], [6.375, 0.068, 10.29], [3.318, 6.88, 8.185], [7.742, 9.538, 7.21], [8.165, 9.637, 1.154], [7.766, 7.442, 4.243], [4.174, 4.573, 1.739], [2.049, 5.877, 2.633], [5.119, 7.653, 3.239], [9.905, 2.471, 1.542], [10.288, 6.064, 7.726], [7.395, 1.375, 1.572], [1.104, 1.262, 0.057], [10.374, 3.569, 6.986], [2.123, 1.049, 6.447], [3.14, 8.978, 1.918], [2.465, 5.474, 10.657], [1.781, 9.869, 4.732], [9.347, 0.974, 8.865], [0.338, 10.032, 2.233], [7.825, 6.191, 10.608], [2.63, 7.218, 5.315], [4.779, 10.623, 6.062], [6.518, 3.918, 10.564], [5.235, 7.925, 0.644], [4.132, 9.965, 9.252], [10.255, 7.399, 5.201], [0.843, 1.545, 4.03], [5.179, 1.748, 8.573], [0.706, 7.754, 0.46], [9.523, 5.897, 3.164], [4.227, 1.528, 0.288], [10.346, 0.303, 6.04], [6.703, 2.956, 5.854], [4.46, 5.202, 6.545], [2.663, 3.417, 8.079], [3.98, 1.951, 3.745], [1.237, 9.198, 8.44], [7.755, 0.14, 4.678], [8.778, 2.89, 4.275]], "Si": [[7.587, 3.921, 4.831], [9.287, 4.786, 7.251], [2.565, 4.844, 1.476], [6.825, 10.556, 1.224], [7.071, 5.142, 9.547], [1.09, 0.533, 5.286], [4.815, 6.394, 7.598], [9.023, 6.489, 4.629], [4.867, 0.645, 9.737], [0.582, 2.707, 0.667], [4.77, 8.714, 2.014]]}}, "structure_relaxed_by_dft": {"cubic_cell_side_angstrom": 10.694, "positions_angstrom": {"La": [[10.391, 9.8, 10.638], [8.392, 2.471, 10.277], [4.267, 2.211, 6.132], [6.878, 8.451, 9.151], [10.025, 8.692, 7.145], [1.85, 5.375, 6.928], [1.126, 8.016, 3.264], [0.821, 1.9, 8.242], [2.554, 0.776, 2.276], [8.072, 1.151, 6.714], [6.969, 6.361, 2.197], [3.155, 9.192, 6.831], [3.986, 5.674, 4.256], [6.308, 9.163, 5.026], [10.178, 6.131, 10.115], [9.266, 0.702, 3.139], [4.184, 3.831, 9.719], [5.583, 2.716, 2.394], [0.307, 3.891, 3.746], [2.886, 7.951, 10.283]], "N": [[5.74, 5.944, 8.934], [6.54, 4.544, 3.627], [8.556, 5.164, 5.679], [1.73, 3.397, 1.648], [8.282, 4.465, 8.595], [5.638, 10.15, 2.299]], "O": [[0.004, 3.578, 10.071], [2.177, 4.249, 5.039], [9.189, 8.193, 9.282], [5.421, 7.785, 6.95], [6.339, 0.044, 10.279], [3.344, 6.909, 8.184], [7.762, 9.495, 7.228], [8.178, 9.646, 1.071], [7.765, 7.411, 4.189], [4.178, 4.598, 1.681], [2.066, 5.88, 2.635], [5.077, 7.655, 3.24], [9.954, 2.397, 1.524], [10.281, 6.066, 7.699], [7.393, 1.369, 1.561], [1.154, 1.283, 0.009], [10.33, 3.549, 6.987], [2.169, 1.025, 6.45], [3.144, 9.024, 1.929], [2.425, 5.493, 10.644], [1.577, 9.762, 4.899], [9.338, 0.955, 8.914], [0.393, 10.079, 2.233], [7.835, 6.21, 10.627], [2.645, 7.211, 5.331], [4.809, 10.638, 6.05], [6.529, 3.959, 10.592], [5.205, 7.943, 0.643], [4.062, 10.022, 9.247], [10.256, 7.346, 5.122], [0.855, 1.504, 4.073], [5.19, 1.763, 8.57], [0.702, 7.767, 0.528], [9.498, 5.817, 3.118], [4.23, 1.551, 0.285], [10.358, 0.406, 6.197], [6.702, 2.947, 5.875], [4.465, 5.191, 6.578], [2.657, 3.408, 8.085], [3.958, 1.973, 3.731], [1.232, 9.146, 8.502], [7.824, 0.089, 4.724], [8.759, 2.865, 4.263]], "Si": [[7.571, 3.896, 4.832], [9.276, 4.791, 7.244], [2.568, 4.865, 1.459], [6.832, 10.55, 1.2], [7.079, 5.163, 9.562], [1.062, 0.53, 5.36], [4.836, 6.404, 7.597], [9.015, 6.444, 4.571], [4.852, 0.664, 9.73], [0.601, 2.707, 0.628], [4.773, 8.733, 2.02]]}}, "run_times": ["a learned potential's quench at 7 K/ps in LAMMPS, 4 melts to a run, 4 runs (402 atoms): 2,241 to 2,268 s each on 4 vCPUs (Intel Xeon).", "a learned potential's quench of 6 small cells in LAMMPS (80 atoms): 221 s on 4 vCPUs (AMD EPYC).", "r²SCAN relaxation, 6 runs (80 to 82 atoms): 41 to 61 s each on 16 vCPUs (AMD EPYC).", "r²SCAN single point, 6 runs (80 to 82 atoms): 7 to 18 s each on 16 vCPUs (AMD EPYC, Intel Xeon).", "HSE06 single point, 6 runs (80 to 82 atoms): 15 to 43 s each on 16 vCPUs (AMD EPYC, Intel Xeon)."]}